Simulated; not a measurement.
{"series": "Thermal ALD on tetragonal MoSi₂(110) from Mo(CO)6", "what_changes": "the co-reactant", "about": "These values are gathered from the members' own records, and the series may have further members that aren't given here. A pair of members is compared in the methods that have both. The methods disagree on it if two put it in opposite orders, each by more than any stated margin, and it's otherwise too close to tell if one is within that margin. Signs are counted likewise. A percentage is null where the mean size is within the margin. Agreement between methods doesn't show that they're right.", "quantities": [{"quantity": "the width of the film's window of self-limited growth up to 400 °C, in K (25 for each temperature in it)", "methods_and_checks": ["Our own mean-field simulations of thermal ALD on one face of the film, every 25 °C from 50 to 650 °C, with rate constants from plane-wave DFT: rev-vdW-DF2's structures and vibrations, and each functional's single points. Doses are 10 Pa of the precursor for 2 s and 100 Pa of each co-reactant for 10 s. optB88-vdW is close kin to rev-vdW-DF2, and RPBE has no dispersion, which can give a molecule a false barrier to landing. The model has only the film's own surface and buries free carbon only where a quantity says so, so it can miss the decomposition that ends a real window. It assumes that by-products never return, so that an uphill cycle can run, that a dose of Si or B limits itself, and that just one layer of a compound film can react in a cycle, and mixes freely. It also assumes that H and a co-reactant's own species don't crowd the precursor's, though in DFT's layers they do. Many windows rest on that, so a note gives rev-vdW-DF2's value with shared crowding where it differs. Each cycle has its own list of steps, whose choice can change a carbon-bearing precursor's growth hundreds of times, and decide whether there is any. A full layer can jam, since a step's products need their whole size in it, which can give a false lack of growth. Growth can be very sensitive to those sizes: making one residue 7% smaller cut one cycle's a hundredfold, and giving fragments that differ only in H their own sizes, in place of one, moved some onsets by over 200 K, in several functionals alike. Growth counts as the film's where it's near its composition, the precursor doesn't go on depositing with its residues, and no one foreign solid stays favoured, with over one atom a nm² of its foreign elements on the face, through all the doses (in unlimited growth, the precursor's) of the last cycle, or of most of the last ones where they swing. One usually is after some dose, so a real film may be impure. Growth doesn't count as self-limited where a longer dose of the precursor, or of a co-reactant with Al or Zn, was found to raise the deposit steeply, to several layers. All four functionals put every checked deposition from a halide, a carbonyl or RuO4 too far uphill, by about half of its enthalpy's mean size, so a lack of growth, or etching, may be false even where they agree. This model missed our pass mark against published processes (70% of each outcome right, and temperatures within 50 K, better than guessing their median and 75% in order). So did an earlier version, whose cases guided its changes. It ran at its own doses, on flat faces, and is fitted to no case, but wasn't built blind to any. Growth counted, self-limited or not, at any temperature that the paper tried, unless one foreign solid stayed favoured. The figures are rev-vdW-DF2's. Its new cases are too few for a pass. Of 6 processes that grew the metal, it grew it in 3, but all of those are just old cases with one more dose. In 6 that grew an oxide or a nitride, it grew no metal, but nothing else either. For 7 precursors, its temperatures of decomposition were a mean 219 K from the published ones (42% of the absolute temperature; +162 K with its sign), or 120 K (23%; +40 K) if their carbon can become graphite, against 85 K for guessing their median. Many of the published ones are only upper bounds, and one is disputed. On the old cases, which are no test of the changes, it grew the metal in 19 of the 24 that did (RPBE in 4, and rev-vdW-DF2 in 2 if every adsorbate crowds every other), and wrongly in 3 of the 11 that didn't. It was off by 78 K (16%; +58 K) in 18 lowest reported temperatures of growth, against 47 K for guessing, and by 267 K (50%; +255 K) in 8 of decomposition, or 126 K (24%; +37 K) with graphite, against 86 K. Temperatures outside 50 to 650 °C count as those ends, and without graphite 9 of the 15 precursors didn't decompose below 650 °C. Most of the processes that grew the metal burn the ligands of Ru, Rh or Ir, and none confirms the model's growth from a chloride, or of a silicide or an aluminide. The model also missed our pass mark on published processes for Co, Cu, Ni, Pt, W and four nitrides, with no silicide or aluminide among them. They were listed beforehand, but the model was then changed after runs on closely related cycles, and a few weren't calculated. In rev-vdW-DF2 it grew the metal in 13 of 15 that did (7 if every adsorbate crowds every other, and 4 in RPBE), though two of those were only a Cu precursor's own decomposition. The count stayed at 13 until more of nitrogen's steps were added, which made it 14, but that came after these results had been seen, so the gain is no test. It grew the metal in just 2 of 12 more that had been set aside as poorer tests. It grew a conducting nitride in 2 of 10 that did, and only from 450 °C. Of 28 that gave an oxide, another nitride or nothing, it wrongly grew the conductor in 11 (4 with that crowding), and nothing in 14. With O₂ or O₃ as the only co-reactant, all 12 processes of Co, Cu, Ni and W really gave oxides, but it gave the metal in 7. It was off by a mean 122 K (23% of the absolute temperature; +89 K with its sign) in 11 lowest reported temperatures of growth, most of all on the nitrides, against 79 K for guessing their median. In 11 temperatures of decomposition, many only bounds and none on Cu or Ni, it was off by 264 K (51%; +264 K), or 135 K (26%; +84 K) with graphite, against 66 K. Those figures count as 650 °C the 2 that didn't grow below that, and the 7 that didn't decompose (1 with graphite)."], "members": [{"member": "Si2Cl6 and then H2", "note": "Any metal from the precursor by itself grows at this compound face's rates, though it would soon cover the face, so such growth may be false. The precursor's carbon has no sink in the model's main runs, so any that stays shuts the face, and limits the growth by assumption. A lack of deposition by the precursor alone, or a window's upper end, is therefore no sign that it's stable. In the other limit, if its carbon can also become graphite with no barrier, which may be too easy, the precursor alone first goes on depositing at 225 °C in rev-vdW-DF2. Only bare C atoms and chains become graphite, so any other fragments can jam the face, and delay that by over 100 K. Up to 400 °C the film is etched as MoCl4 in only some functionals (400 °C in RPBE), so that may be their error. In rev-vdW-DF2 at 375 to 400 °C a dose converts or removes nearly all of the main solid in the one layer within reach, so with a deeper reach it might go on.", "rev-vdW-DF2": 0.0, "r²SCAN+rVV10": 0.0, "optB88-vdW": 0.0, "RPBE": 0.0}, {"member": "Si2H6", "note": "Any metal from the precursor by itself grows at this compound face's rates, though it would soon cover the face, so such growth may be false. The precursor's carbon has no sink in the model's main runs, so any that stays shuts the face, and limits the growth by assumption. A lack of deposition by the precursor alone, or a window's upper end, is therefore no sign that it's stable. In the other limit, if its carbon can also become graphite with no barrier, which may be too easy, the precursor alone first goes on depositing at 225 °C in rev-vdW-DF2. Only bare C atoms and chains become graphite, so any other fragments can jam the face, and delay that by over 100 K. Growth counts as self-limited at 400 °C in r²SCAN+rVV10, though it's unlimited at a lower temperature. Only thresholds tell the two apart, so it may still rise in step with the dose. In rev-vdW-DF2 at 400 °C a dose converts or removes nearly all of the main solid in the one layer within reach, so with a deeper reach it might go on.", "rev-vdW-DF2": 0.0, "r²SCAN+rVV10": 0.0, "optB88-vdW": 0.0, "RPBE": 0.0}, {"member": "Si3H8", "note": "Any metal from the precursor by itself grows at this compound face's rates, though it would soon cover the face, so such growth may be false. The precursor's carbon has no sink in the model's main runs, so any that stays shuts the face, and limits the growth by assumption. A lack of deposition by the precursor alone, or a window's upper end, is therefore no sign that it's stable. In the other limit, if its carbon can also become graphite with no barrier, which may be too easy, the precursor alone first goes on depositing at 225 °C in rev-vdW-DF2. Only bare C atoms and chains become graphite, so any other fragments can jam the face, and delay that by over 100 K. Growth counts as self-limited at 400 °C in r²SCAN+rVV10, though it's unlimited at a lower temperature. Only thresholds tell the two apart, so it may still rise in step with the dose. In rev-vdW-DF2 at 400 °C a dose converts or removes nearly all of the main solid in the one layer within reach, so with a deeper reach it might go on.", "rev-vdW-DF2": 0.0, "r²SCAN+rVV10": 0.0, "optB88-vdW": 0.0, "RPBE": 0.0}, {"member": "SiCl4 and then H2", "note": "Any metal from the precursor by itself grows at this compound face's rates, though it would soon cover the face, so such growth may be false. The precursor's carbon has no sink in the model's main runs, so any that stays shuts the face, and limits the growth by assumption. A lack of deposition by the precursor alone, or a window's upper end, is therefore no sign that it's stable. In the other limit, if its carbon can also become graphite with no barrier, which may be too easy, the precursor alone first goes on depositing at 225 °C in rev-vdW-DF2. Only bare C atoms and chains become graphite, so any other fragments can jam the face, and delay that by over 100 K. Up to 400 °C the film is etched as MoCl4 in only some functionals (400 °C in RPBE), so that may be their error.", "rev-vdW-DF2": 0.0, "r²SCAN+rVV10": 0.0, "optB88-vdW": 0.0, "RPBE": 0.0}, {"member": "SiH2I2", "note": "Any metal from the precursor by itself grows at this compound face's rates, though it would soon cover the face, so such growth may be false. The precursor's carbon has no sink in the model's main runs, so any that stays shuts the face, and limits the growth by assumption. A lack of deposition by the precursor alone, or a window's upper end, is therefore no sign that it's stable. In the other limit, if its carbon can also become graphite with no barrier, which may be too easy, the precursor alone first goes on depositing at 225 °C in rev-vdW-DF2. Only bare C atoms and chains become graphite, so any other fragments can jam the face, and delay that by over 100 K. Growth counts as self-limited at 400 °C in r²SCAN+rVV10, though it's unlimited at a lower temperature. Only thresholds tell the two apart, so it may still rise in step with the dose. In rev-vdW-DF2 at 375 to 400 °C a dose converts or removes nearly all of the main solid in the one layer within reach, so with a deeper reach it might go on.", "rev-vdW-DF2": 0.0, "r²SCAN+rVV10": 0.0, "optB88-vdW": 0.0, "RPBE": 0.0}, {"member": "SiH3CH3", "note": "Any metal from the precursor by itself grows at this compound face's rates, though it would soon cover the face, so such growth may be false. The precursor's carbon has no sink in the model's main runs, so any that stays shuts the face, and limits the growth by assumption. A lack of deposition by the precursor alone, or a window's upper end, is therefore no sign that it's stable. In the other limit, if its carbon can also become graphite with no barrier, which may be too easy, the precursor alone first goes on depositing at 225 °C in rev-vdW-DF2. Only bare C atoms and chains become graphite, so any other fragments can jam the face, and delay that by over 100 K.", "rev-vdW-DF2": 0.0, "r²SCAN+rVV10": 0.0, "optB88-vdW": 0.0, "RPBE": 0.0}, {"member": "SiH3Cl", "note": "Any metal from the precursor by itself grows at this compound face's rates, though it would soon cover the face, so such growth may be false. The precursor's carbon has no sink in the model's main runs, so any that stays shuts the face, and limits the growth by assumption. A lack of deposition by the precursor alone, or a window's upper end, is therefore no sign that it's stable. In the other limit, if its carbon can also become graphite with no barrier, which may be too easy, the precursor alone first goes on depositing at 225 °C in rev-vdW-DF2. Only bare C atoms and chains become graphite, so any other fragments can jam the face, and delay that by over 100 K. Growth counts as self-limited at 400 °C in r²SCAN+rVV10, though it's unlimited at a lower temperature. Only thresholds tell the two apart, so it may still rise in step with the dose. In rev-vdW-DF2 at 400 °C a dose converts or removes nearly all of the main solid in the one layer within reach, so with a deeper reach it might go on.", "rev-vdW-DF2": 0.0, "r²SCAN+rVV10": 0.0, "optB88-vdW": 0.0, "RPBE": 0.0}, {"member": "SiH3N(CH3)2", "note": "Any metal from the precursor by itself grows at this compound face's rates, though it would soon cover the face, so such growth may be false. The precursor's carbon has no sink in the model's main runs, so any that stays shuts the face, and limits the growth by assumption. A lack of deposition by the precursor alone, or a window's upper end, is therefore no sign that it's stable. In the other limit, if its carbon can also become graphite with no barrier, which may be too easy, the precursor alone first goes on depositing at 225 °C in rev-vdW-DF2. Only bare C atoms and chains become graphite, so any other fragments can jam the face, and delay that by over 100 K.", "rev-vdW-DF2": 0.0, "r²SCAN+rVV10": 0.0, "optB88-vdW": 0.0, "RPBE": 0.0}, {"member": "SiH4", "note": "Any metal from the precursor by itself grows at this compound face's rates, though it would soon cover the face, so such growth may be false. The precursor's carbon has no sink in the model's main runs, so any that stays shuts the face, and limits the growth by assumption. A lack of deposition by the precursor alone, or a window's upper end, is therefore no sign that it's stable. In the other limit, if its carbon can also become graphite with no barrier, which may be too easy, the precursor alone first goes on depositing at 225 °C in rev-vdW-DF2. Only bare C atoms and chains become graphite, so any other fragments can jam the face, and delay that by over 100 K. Growth counts as self-limited at 400 °C in r²SCAN+rVV10, though it's unlimited at a lower temperature. Only thresholds tell the two apart, so it may still rise in step with the dose. In rev-vdW-DF2 at 400 °C a dose converts or removes nearly all of the main solid in the one layer within reach, so with a deeper reach it might go on.", "rev-vdW-DF2": 0.0, "r²SCAN+rVV10": 0.0, "optB88-vdW": 0.0, "RPBE": 0.0}, {"member": "SiH4 and then H2", "note": "Any metal from the precursor by itself grows at this compound face's rates, though it would soon cover the face, so such growth may be false. The precursor's carbon has no sink in the model's main runs, so any that stays shuts the face, and limits the growth by assumption. A lack of deposition by the precursor alone, or a window's upper end, is therefore no sign that it's stable. In the other limit, if its carbon can also become graphite with no barrier, which may be too easy, the precursor alone first goes on depositing at 225 °C in rev-vdW-DF2. Only bare C atoms and chains become graphite, so any other fragments can jam the face, and delay that by over 100 K. In rev-vdW-DF2 at 375 to 400 °C a dose converts or removes nearly all of the main solid in the one layer within reach, so with a deeper reach it might go on.", "rev-vdW-DF2": 0.0, "r²SCAN+rVV10": 0.0, "optB88-vdW": 0.0, "RPBE": 0.0}, {"member": "SiHCl3 and then H2", "note": "Any metal from the precursor by itself grows at this compound face's rates, though it would soon cover the face, so such growth may be false. The precursor's carbon has no sink in the model's main runs, so any that stays shuts the face, and limits the growth by assumption. A lack of deposition by the precursor alone, or a window's upper end, is therefore no sign that it's stable. In the other limit, if its carbon can also become graphite with no barrier, which may be too easy, the precursor alone first goes on depositing at 225 °C in rev-vdW-DF2. Only bare C atoms and chains become graphite, so any other fragments can jam the face, and delay that by over 100 K. In rev-vdW-DF2 at 375 to 400 °C a dose converts or removes nearly all of the main solid in the one layer within reach, so with a deeper reach it might go on.", "rev-vdW-DF2": 0.0, "r²SCAN+rVV10": 0.0, "optB88-vdW": 0.0, "RPBE": 0.0}], "agreement": {"margin": 25.0, "all methods but RPBE": {"on_each_member's_sign": {"agree": 0, "disagree": 0, "too_close_to_tell": 11}, "on_each_pair's_order": {"agree": 0, "disagree": 0, "too_close_to_tell": 55}}, "all methods": {"on_each_member's_sign": {"agree": 0, "disagree": 0, "too_close_to_tell": 11}, "on_each_pair's_order": {"agree": 0, "disagree": 0, "too_close_to_tell": 55}}, "r²SCAN+rVV10 against rev-vdW-DF2": {"on_each_member's_sign": {"agree": 0, "disagree": 0, "too_close_to_tell": 11}, "on_each_pair's_order": {"agree": 0, "disagree": 0, "too_close_to_tell": 55}, "mean_difference": 0.0, "mean_absolute_difference_as_percent_of_the_mean_size": null, "mean_absolute_difference_in_changes_between_members_as_percent_of_their_mean_size": null}, "optB88-vdW against rev-vdW-DF2": {"on_each_member's_sign": {"agree": 0, "disagree": 0, "too_close_to_tell": 11}, "on_each_pair's_order": {"agree": 0, "disagree": 0, "too_close_to_tell": 55}, "mean_difference": 0.0, "mean_absolute_difference_as_percent_of_the_mean_size": null, "mean_absolute_difference_in_changes_between_members_as_percent_of_their_mean_size": null}, "RPBE against rev-vdW-DF2": {"on_each_member's_sign": {"agree": 0, "disagree": 0, "too_close_to_tell": 11}, "on_each_pair's_order": {"agree": 0, "disagree": 0, "too_close_to_tell": 55}, "mean_difference": 0.0, "mean_absolute_difference_as_percent_of_the_mean_size": null, "mean_absolute_difference_in_changes_between_members_as_percent_of_their_mean_size": null}}}]}